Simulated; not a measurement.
{"formula": "Ag4HgSi2S7", "space_group": "Cc", "property": "orbital make-up of the electronic states", "method": {"name": "r²SCAN, with Löwdin's projections of the states", "program": "our DFT code", "known_error": "In our tests on 61 crystals, our DFT code and VASP agreed within 0.05 eV on a centre and 1 point on a share nine times in ten, but another choice of orbitals often changes a share by 10 to 60% of itself, and typically moves a centre by 0.1 eV, or by 0.3 for an early metal's d and 0.7 for a metal's p."}, "notes": ["Our DFT code projects the states on free atoms' orbitals, made orthogonal by Löwdin's method, and our own script averages over energy, so counts and shares are approximate.", "A shell's centre is the mean energy of the middle 80% of its filled states, over all its element's atoms, and its marks are the means around their 10% and 90% points. Its count includes its share of the bonds, so a formally empty shell has one too.", "Energies are from the valence-band top, and states are counted down to −12 eV, or −17 for Hg 5d, Si 3p and S 3p. A shell may have gaps between its marks, so its centre is a mean and needn't be a level. Weight in a distant band can pull a mark far out, and the centre too.", "The shares of the highest filled and the lowest empty state are means over any states that are degenerate with them. Those within 0.3 eV can differ, since a flatter band nearby can outweigh that state.", "These states are calculated without spin–orbit coupling, which would split Hg 5d.", "The remaining notes are on the crystal's structure and ground state.", "r²SCAN puts Cu's and Ag's filled d levels too high, so such a compound's gap is typically 0.6 to 1.1 eV too narrow, and can close."], "caution": "Some of these results are doubtful; see the notes after them.", "values": {"filled_shells": {"Ag 4d": {"electrons_per_atom": 9.9, "centre_eV": -3.05, "lower_mark_eV": -4.4, "upper_mark_eV": -1.3}, "Hg 5d": {"electrons_per_atom": 9.9, "centre_eV": -6.9, "lower_mark_eV": -7.4, "upper_mark_eV": -5.3}, "Si 3p": {"electrons_per_atom": 2.2, "centre_eV": null, "lower_mark_eV": null, "upper_mark_eV": -2.4}, "S 3p": {"electrons_per_atom": 4.8, "centre_eV": -3.26, "lower_mark_eV": -6.3, "upper_mark_eV": -0.7}}, "shares_within_0.3_eV_of_the_valence_band_top_percent": {"S 3p": 66, "Ag 4d": 30, "Si 3p": 1, "the rest": 4}, "shares_within_0.3_eV_of_the_conduction_band_bottom_percent": {"S 3p": 22, "Ag 4d": 1, "Si 3p": 1, "Hg 5d": 1, "the rest": 75}, "shares_of_the_highest_filled_state_percent": {"S 3p": 68, "Ag 4d": 28, "Hg 5d": 1, "the rest": 3}, "shares_of_the_lowest_empty_state_percent": {"S 3p": 15, "Ag 4d": 1, "Si 3p": 1, "Hg 5d": 1, "the rest": 82}}, "structure": {"cell": {"a": 17.298, "b": 6.697, "c": 10.551, "beta": 92.41}, "sites": [["Ag", "4a", 0, 0.0954, 0], ["Ag", "4a", 0.0646, 0.2739, 0.3649], ["Ag", "4a", 0.2174, 0.3046, 0.0668], ["Ag", "4a", 0.2758, 0.1708, 0.4532], ["Hg", "4a", 0.4316, 0.1592, 0.1908], ["Si", "4a", 0.1395, 0.1824, 0.7101], ["Si", "4a", 0.3482, 0.3282, 0.7813], ["S", "4a", 0.0545, 0.3259, 0.8217], ["S", "4a", 0.1091, 0.1144, 0.1686], ["S", "4a", 0.1616, 0.3414, 0.5456], ["S", "4a", 0.2436, 0.1739, 0.8443], ["S", "4a", 0.316, 0.3674, 0.2509], ["S", "4a", 0.3888, 0.1913, 0.6142], ["S", "4a", 0.4277, 0.2799, 0.9348]], "relaxed_in": "r²SCAN", "starting_structure": "a guess, made by putting other elements into another crystal's structure, and relaxing or resizing it with learned potentials"}, "ground_state": {"method": "r²SCAN", "program": "our DFT code", "energy_above_hull_meV_per_atom": 3, "magnetic_order": "none"}, "notes_on_the_results": {"notes": ["Part of Si 3p lies far down, among the s bands, which pull its lower mark down to −13.5 eV, and can pull its centre too, which comes out at −7.36 eV, so neither is given as a value.", "The rest of the states lies in shells that aren't named, such as most elements' outer s, or in no orbital, as between the atoms. At the conduction-band bottom it is so large that the named shells are a poor description. Most metals' empty p shells aren't projected on, so their neighbours' counts and shares take in part of that weight."]}, "run_times": {"this_property": ["Our DFT code, r²SCAN single point with density of states (28 atoms, 48 k-points, 486-point k-mesh for the density of states): 3.2 min on 16 vCPUs (AMD EPYC)."]}}